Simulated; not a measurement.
{"formula": "Y5Zn2Te2", "space_group": "Cmcm", "property": "magnetic ordering temperature, exchange couplings and magnons", "method": {"name": "r²SCAN linear response, with a classical Monte Carlo", "program": "The DFT code and UppASD 6.0.2"}, "notes": ["The spins are turned slightly, with all the electrons free to relax, and the energy is mapped on E = −Σ J e·e over pairs of unit vectors, so a positive J favours parallel spins.", "The response is on a k-mesh of 192 points, with 192 empty bands and a smearing of 0.1 eV.", "The Curie–Weiss temperature is much rougher than an ordering temperature, and can have the wrong sign where couplings compete.", "A coupling's neighbours are the number of such pairs that an atom of its first site has, on average.", "An element's sites are numbered as they come in the structure.", "The values leave out spin–orbit coupling.", "The remaining notes are on the crystal's structure and ground state.", "r²SCAN+rVV10 can give a metal moments that are too large, or that the real one lacks, and can choose the wrong order."], "caution": "Some of these results are doubtful; see the notes after them.", "values": {"curie_temperature_K": 108, "mean_field_temperature_K": 206, "curie_weiss_temperature_K": 173, "model_keeps_the_order": true, "magnon_bandwidth_meV": 328, "mean_spins_with_what_they_induce_μB": {"Y2": 0.59, "Y3": 0.62}, "chief_couplings": [{"pair": "Y3–Y3", "distance_Å": 3.58, "neighbours": 0.5, "spins": "parallel", "J_meV": 31.4}, {"pair": "Y3–Y3", "distance_Å": 3.58, "neighbours": 0.5, "spins": "parallel", "J_meV": 16.4}, {"pair": "Y3–Y3", "distance_Å": 4.02, "neighbours": 1, "spins": "parallel", "J_meV": 3.4}, {"pair": "Y3–Y3", "distance_Å": 4.02, "neighbours": 1, "spins": "parallel", "J_meV": 2.0}, {"pair": "Y3–Y3", "distance_Å": 4.13, "neighbours": 1, "spins": "opposed", "J_meV": -1.3}, {"pair": "Y3–Y3", "distance_Å": 5.38, "neighbours": 1, "spins": "parallel", "J_meV": 3.6}, {"pair": "Y3–Y3", "distance_Å": 5.38, "neighbours": 1, "spins": "parallel", "J_meV": 2.5}, {"pair": "Y2–Y3", "distance_Å": 3.8, "neighbours": 2, "spins": "parallel", "J_meV": 6.9}, {"pair": "Y2–Y3", "distance_Å": 5.95, "neighbours": 2, "spins": "parallel", "J_meV": 2.4}, {"pair": "Y2–Y3", "distance_Å": 6.05, "neighbours": 1, "spins": "opposed", "J_meV": -2.0}, {"pair": "Y2–Y2", "distance_Å": 4.02, "neighbours": 2, "spins": "parallel", "J_meV": 3.2}, {"pair": "Y2–Y2", "distance_Å": 4.05, "neighbours": 2, "spins": "parallel", "J_meV": 2.1}]}, "structure": {"cell": {"a": 4.017, "b": 15.425, "c": 15.011}, "sites": [["Y", "4c", 0, 0.1044, 0.25], ["Y", "8f", 0, 0.2475, 0.6171], ["Y", "8f", 0, 0.4614, 0.1125], ["Zn", "4c", 0, 0.3069, 0.25], ["Zn", "4c", 0, 0.9115, 0.25], ["Te", "8f", 0, 0.1133, 0.0396]], "relaxed_in": "r²SCAN+rVV10", "starting_structure": "a guess, made by putting other elements into another crystal's structure, and relaxing or resizing it with learned potentials"}, "ground_state": {"method": "r²SCAN+rVV10", "program": "dft", "energy_above_hull_meV_per_atom": 0, "magnetic_order": "ferrimagnetic"}, "notes_on_the_results": {"notes": ["No d or f shell in it has a moment of over 0.25 μB, so the model takes the atoms with the largest moments for its spins. Such moments needn't act as rigid spins, so its temperatures may be far off.", "In this calculation it is a metal.", "All of one atom's couplings add up to: Y2 +41.0, Y3 +50.6 meV. In such a sum each counts as positive where it favours this order. The model fades them out between 7 and 14 Å, and each sum is of the faded ones, though the chief couplings are given whole. Pairs that the crystal's symmetry relates have different couplings in this order, which no Heisenberg model on a rigid lattice would give. One cause may be that the order strains the cell, so that the pairs' lengths differ from those listed by up to 0.02 Å. The couplings are therefore averaged for all but the magnons, and then add up to: Y2 +41.0, Y3 +50.6 meV. In the model, parallel spins lie 1.9 meV per spin above this order, with the structure held.", "In the model this order is stable against every small turn, so no spiral, canting or other order lies lower.", "Moments this small change their size as they turn, which the model leaves out, so the temperatures may be wrong by a factor of two or more. In a ferrimagnet the Curie–Weiss temperature describes only the susceptibility far above the transition, and says little about the transition itself.", "The magnons are from linear spin-wave theory without anisotropy, and the long waves' energy doesn't go as the square of their wavevector, so no stiffness is given for them. The higher magnons would be broadened by the electrons' spin flips. The model holds these small moments at a fixed size, so its magnons may be far off.", "The remaining notes are on the crystal's structure and ground state.", "Learned potentials relaxed some other structures of this formula and put them higher, and DFT didn't calculate them, so one may still be lower.", "In its magnetic order, a distortion shifts atoms by up to 0.01 Å, which is averaged out in the structure that is given."]}, "run_times": {"this_property": ["r²SCAN single point (18 atoms, 48 k-points, spin-polarised, light settings): 28 s on 16 vCPUs (Intel Xeon).", "r²SCAN single point with exchange couplings (18 atoms, 192 k-points, spin-polarised): 1.8 h on 32 vCPUs (Intel Xeon).", "UppASD, classical Heisenberg Monte Carlo temperature scan with the model's ground state and spin waves (6 spins and 432 couplings per cell, supercells of some thousands of spins): 28 s on 16 vCPUs (Intel Xeon).", "Together these used 58 vCPU-hours."]}}